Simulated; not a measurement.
{"film": "amorphous In–Zn oxide (In:Zn = 1:3)", "defect": "one F in place of an O", "series": "F atoms in place of O in amorphous In–Zn oxide (In:Zn = 1:3), from site to site", "method": "Plane-wave PAW DFT in our DFT code, at the one k-point (¼, ¼, ¼) and at the film's own fixed lattice. r²SCAN found the structures, with the middle of a smooth cutoff at 330 eV in the searches and then at 540 eV. HSE06, DD-PBE0 and HISS are single points at those structures, at 510 eV. DD-PBE0 has 1/ε∞ = 0.252 of exact exchange, by the film's calculated ε∞, and HISS is a double range-separated hybrid. An even number of electrons was relaxed without spin, and then tested for a lower magnetic state in r²SCAN, but not in the hybrids. \"HSE06, relaxed\" is no single point, but has each structure converged again in HSE06. At each charge DFT relaxed starting structures about the site. Where a first round of those gave a form of the wanted sort, with an even number of electrons, a learned potential proposed more. The lowest form of that sort was taken, which needn't be the lowest in the cell. Where hops were searched, it then settled, step by step, into any lower minimum that it reaches with its charge kept, either over less than 0.2 eV or, if that minimum is no hop away, by a way no higher than its lowest hop. The film wasn't annealed about it. At +1 it's the ion F⁻ at the chosen O's site, or within 2.5 Å of it. At −1, r²SCAN searched for a form that traps two further electrons on metals, of which one lies within 4.2 Å of that site or of the ion. Where there is none, or the level (+1/−1) lies over the conduction edge, it's a shallow donor as far as this search shows, and any such trap is at most metastable. Its starts had the ion at or beside its site, so that form and level are for an ion that has had no time to diffuse away. Parting into a neutral vacancy and a distant ion is often lower, and is estimated apart, where both were calculated. That adds the vacancy's formation energy to that of the added ion that is its cell's lowest in r²SCAN, with no interaction or barrier. Charge 0 wasn't searched, since all three traps of one electron that we tested gave it to the band in a larger cell. A hop moves the defect by over 1.5 Å, or changes which anions are bonded to each other. It keeps its charge all the way, and in r²SCAN has a barrier back of at least 0.15 eV. Ways on which the charge leaves for a band weren't aimed at, and don't count. A move of under 2.5 Å counts only if the ion both loses a metal and gains one. Changing places with an O was hardly searched. A hop may only cross the void that it's in, and leaving that can take several times as much, so the lowest doesn't show how mobile it is. Its hops were aimed at places between the film's atoms. Most leave its own site vacant, though an O may move in. Those by way of a second vacancy, which may be far lower, weren't searched. A hop's barrier is r²SCAN's highest saddle over the start, with no zero-point energy or correction for images. Where it has several, those within 0.1 eV of that one were tested too, and some lower ones, as where its prefactor is large. Its rate adds the waiting time over any of them that lengthens the wait by a quarter or more in some method. An untested one may still be the slowest. A rate is along that one way, and counts no time in any minimum but the start. A hop's end may fall further. A single hop may be undone, so these aren't the activation energies of diffusion. Climbing-image nudged elastic bands (NEBs) ran towards the likeliest neighbouring minima. A saddle was sought at each hump, and any that converged was relaxed down both sides, until saddles, or NEBs with no hump, joined the two ends, or a few rounds had run. The lowest hops found are given, with each sort of end in turn. Rates are from harmonic transition-state theory with quantum modes and no thermal expansion, times Skodje and Truhlar's tunnelling factor for a parabolic barrier. A prefactor is one saddle's rate divided by exp(−barrier/kT), so it includes the zero-point energy, which the barrier leaves out. Every method's rate has r²SCAN's prefactor, in which any other mode within 15 cm⁻¹ of zero counts as 15. The modes are the whole cell's, at the lower cutoff. Structures and charges are r²SCAN's. A way that was still unjoined after a few rounds of NEBs was dropped, unless those put it under every joined hop, in which case more were run. In, Ga and Zn count as bonded to O, F or N within 2.65, 2.35 and 2.5 Å, and to Cl within 0.35 more. Two anions are bonded within 2.1 Å, or 2.3 with Cl. A metal's count of O leaves out an added O₂. Its bond to O is broken or made if it passes that length by 0.15 Å on both sides.", "film's_making": "The film is modelled by 7 cubic, periodic and stoichiometric cells of 153 atoms, with no surface and no hydrogen of their own. A learned potential cooled each from a melt, at 30 K/ps from 1,900 to 700 K, at no pressure. Most compositions were cooled more slowly, but those like this one then tend to crystallise. 3 more of this film's cells were dropped for beginning to crystallise. r²SCAN relaxed the cells to zero pressure, though a cube keeps a shear stress of about 1 GPa, and aged them: it put a vacancy (neutral, and +2) or a proton at each O, or a hydride beside each metal atom, relaxed, undid that and relaxed again, and kept any form that was over 0.04 eV lower with no O–O or metal–metal bond. A wider search can still find lower ones. A sputtered or ALD film isn't made so, and its structure may differ.", "known_errors": "At 14 sites of seven such defects in two compositions, r²SCAN's search was repeated with about twice the starts and paths. Two, of F and Cl in an O's place, found lower starts and hadn't ended. Of the others' 14 lowest barriers, eight stayed within 0.05 eV, and six fell, by 3 to 23%, so a lower hop is often missed. Converged again in cells four times as large, in r²SCAN at the lower cutoff, 13 barriers moved by 0.06 eV (root mean square; 4% of their mean), and one of them by about 20%. Another, which moves 26 atoms, didn't converge there. At the same structures, 94 r²SCAN barriers, none of them O₂'s, differed in VASP by 0.05 eV (root mean square; 4% of their mean), and the oxide ion's by 9%. Against the RPA at the same structures, 131 barriers of F, Cl, N₂ and the oxide ion differed by 8% in r²SCAN, 4% in HSE06, 5% in DD-PBE0 and 14% in HISS (root mean squares, over their mean of 1.3 eV). These defects' prefactors weren't tested, and nor was the harmonic approximation.", "lab_check": "We know of no measured barrier or rate that is surely this defect's, so these values are unchecked.", "cell": {"atoms": "In18 Zn54 O81", "side_Å": 12.46, "film's_density_g/cm³": 6.03}, "site": "cell 6, site 104 (Zn4), an O that was chosen at random, apart from its cell's others", "charges": [{"charge": "+1", "start": {"it_is": "a fluoride ion", "its_anions": [{"atom": "F", "its_metals_(and_how_many_O_each_has)": "Zn at 2.02 Å (3 O), Zn at 2.08 Å (3 O), Zn at 2.08 Å (3 O)", "Bader_charge_e": -0.79}]}, "search": "18 relaxations at neighbouring places, 14 NEBs and 18 saddles, some of which may be the same", "hops": [{"hop": "F moves to another place", "its_move_Å": 1.89, "its_metals": {"kept": "Zn", "lost": "Zn2", "gained": "In"}, "from_its_site_at_the_start_and_the_end_Å": [0.1, 1.9], "an_O_ends_within_1_Å_of_where_it_was": false, "saddles_on_the_way": 2, "film's_change": {"furthest_move": "F by 1.89 Å", "move_over_0.5_Å": "1 F, 3 Zn and 2 O", "bonds_broken": "2 Zn–O", "bonds_made": "2 In–O and 3 Zn–O"}, "saddle": {"its_unstable_mode_moves_most": "F", "its_anions": [{"atom": "F", "its_metals_(and_how_many_O_each_has)": "Zn at 1.95 Å (3 O)", "Bader_charge_e": -0.8}], "atoms_within_3.5_Å_of_the_moving_F_xyz": "F 0.00 0.00 0.00; Zn -1.25 -1.35 0.64; O -0.39 -2.65 -0.52; In 1.14 0.39 2.47; Zn 1.00 -1.89 -1.76; O 2.51 1.30 -0.22; O -2.41 -0.15 1.70; O -0.26 1.85 2.34; Zn 1.81 1.33 -1.98; Zn -2.17 -0.01 -2.12; Zn 3.06 -0.59 0.49; O 1.05 -1.74 2.41; O 1.45 -0.40 -2.82; O 2.34 -2.17 -0.31; Zn 1.00 -2.98 0.92", "imaginary_wavenumber_cm⁻¹": 142}, "end": {"it_is": "a fluoride ion", "its_anions": [{"atom": "F", "its_metals_(and_how_many_O_each_has)": "Zn at 2.00 Å (3 O), In at 2.19 Å (5 O)", "Bader_charge_e": -0.79}]}, "end_over_the_start_eV": {"r²SCAN": 1.5, "HSE06": 1.72, "DD-PBE0": 1.72, "HISS": 1.92, "HSE06, relaxed": 1.71}, "barrier_eV": {"r²SCAN": 1.68, "HSE06": 1.88, "DD-PBE0": 1.89, "HISS": 2.17, "HSE06, relaxed": 1.88}, "barrier's_range_across_methods": {"eV": 0.49, "percent_of_their_mean": 26}, "zero-point_change_eV": -0.06, "rates": {"100 °C": {"prefactor_THz": 38.0, "log10_of_the_rate_per_second": {"r²SCAN": -9.1, "HSE06": -11.8, "DD-PBE0": -11.9, "HISS": -15.7, "HSE06, relaxed": -11.8}, "range_in_decades": 6.7}, "250 °C": {"prefactor_THz": 31.0, "log10_of_the_rate_per_second": {"r²SCAN": -2.7, "HSE06": -4.6, "DD-PBE0": -4.7, "HISS": -7.4, "HSE06, relaxed": -4.6}, "range_in_decades": 4.7}, "400 °C": {"prefactor_THz": 28.0, "log10_of_the_rate_per_second": {"r²SCAN": 0.9, "HSE06": -0.6, "DD-PBE0": -0.7, "HISS": -2.8, "HSE06, relaxed": -0.6}, "range_in_decades": 3.7}}}], "barriers_of_the_other_hops_that_were_found,_in_r²SCAN_at_the_lower_cutoff_eV": [2.39, 2.54]}], "note_on_the_runs": "A run of rough relaxations has up to four, with the time of all and the steps of the longest.", "run_times": ["rough r²SCAN relaxations of a search, in our DFT code, 5 runs (153 atoms): 401 to 819 s each on 4 vCPUs (AMD EPYC, AMD EPYC 9755).", "rough r²SCAN bands, with their saddles and descents, in our DFT code, 14 runs (153 atoms): 527 to 3,756 s each on 4 vCPUs (AMD EPYC, AMD EPYC 9755, Intel Xeon).", "r²SCAN saddle search and single point, in our DFT code (153 atoms): 229 s on 8 vCPUs (AMD EPYC 9755).", "single points in HSE06, DD-PBE0, HISS, with the search for lower states, in our DFT code, 2 runs (153 atoms): 42 to 50 s each on one H100.", "HSE06 saddle search and single point, in our DFT code (153 atoms): 25 s on one H100.", "r²SCAN relaxation and single point, in our DFT code (153 atoms): 205 s on 8 vCPUs (AMD EPYC 9755).", "HSE06 relaxation and single point, in our DFT code (153 atoms): 20 s on one H100.", "the whole cell's rough r²SCAN force constants, by finite differences, in our DFT code, 2 runs (153 atoms): 150 to 195 s each on one H100."]}